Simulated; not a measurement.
{"material": "Pbcm TlF(001) on Fm-3m PbF₂(110)", "family": "junctions of semiconductors and insulators", "design": {"substrate": "PbF2", "film": "TlF", "fit": 1}, "method": "One abrupt interface between two stoichiometric slabs in vacuum, at 0 K, with the film strained to the substrate. Indices are on the axes of each space group's standard setting. Each crystal was relaxed beforehand in r²SCAN+rVV10 in VASP. The learned potential PET-MAD ranked its faces and endings, and with D3 chose the arrangement, and but for magnetic metals and some other magnets set the film's thinning and inner displacements and each slab's far face, which DFT holds as they are. r²SCAN+rVV10 in our DFT code (PAW, 480 eV, dipole correction) relaxed up to 6 Å on each side of the interface, and the same atoms of each slab alone, for up to three pairs of endings. The values are those of the pair with the highest work of separation less the cost of its two cuts, which is the potential's less what the bare slabs gain in DFT. Band edges are those of the unstrained bulk crystals in HSE06, plus any spin–orbit shift, lined up by the atoms' potentials in each slab's middle, and followed to the interface along any field there. The spin–orbit shifts of PbF₂ and TlF are HSE06's own, on that build. They're how far the whole zone's edges move, against the mean potential, when the coupling is turned on.", "check_against_measurements": {"summary": "The valence offsets were compared with published measurements on 103 pairs, whatever face was measured, and the conduction offsets on 40, many of them derived from measured gaps. They were 0.91 and 0.93 eV off (root mean square). Half of the valence offsets were within 0.38 eV, but 19 missed by over 1 eV, and the worst by 3.9 eV. Sorted afterwards, those with a face that is said to be made neutral by a partly filled plane, or with a warning of a field, did no better than predicting no change, and those with a gap of over 6 eV were about 1.2 eV off. The work and the dipole are unchecked. About a fifth of the library was added after this comparison: most of its magnets, ordered alloys and semimetals, every crystal of over 24 atoms, and those with Pr, Nd or a noble gas.", "properties": {"valence offset": {"bar": "missed, with a mean error in a change of 0.92 eV, against a bar of 0.35 and 1.76 for predicting no change", "least_change_taken_as_resolved": "0.95 eV"}, "conduction offset": {"bar": "missed, with a mean error in a change of 0.70 eV, against a bar of 0.35 and 1.42 for predicting no change", "least_change_taken_as_resolved": "0.95 eV"}}}, "known_limit": "Our DFT code often warns that a k-mesh, which is shifted off Γ, lacks the crystal's symmetry. For 107 bulk crystals with that warning, the HSE06 gaps were within 0.1 eV of VASP's. Its effect on the slabs is untested.", "warnings": ["Nothing tests how far the two crystals would react in time, or whether this interface could be grown. Other faces, endings or oxygen contents can give very different values."], "caution": "Some of these results are doubtful; see the notes after them.", "substrate": {"formula": "PbF2", "space_group": "Fm-3m", "lattice_lengths_A": [5.894, 5.894, 5.894], "face": "(110)", "cells_in_the_ending": 1, "outer_planes_before_relaxing": "PbF₂, PbF₂ at 2.1 Å", "on_the_relaxed_bare_face": "each element's outermost atom lies at a depth of 0.0 Å for Pb and 0.1 Å for F", "hse06_gap_eV": 5.32, "r2scan_rvv10_gap_without_spin_orbit_coupling_eV": 4.88, "spin_orbit_coupling_included": true, "bare_ionisation_energy_eV": 7.16, "bare_electron_affinity_eV": 1.84}, "film": {"formula": "TlF", "space_group": "Pbcm", "lattice_lengths_A": [6.046, 5.356, 5.044], "face": "(001)", "cells_in_the_ending": 1, "outer_planes_before_relaxing": "Tl₂F₂, Tl₂F₂ at 2.5 Å", "on_the_relaxed_bare_face": "each element's outermost atom lies at a depth of 0.0 Å for Tl and 0.1 Å for F", "note": "The lattice lengths are the unstrained crystal's, and the bare levels the strained film's.", "hse06_gap_eV": 3.43, "r2scan_rvv10_gap_without_spin_orbit_coupling_eV": 3.12, "spin_orbit_coupling_included": true, "bare_ionisation_energy_eV": 6.33, "bare_electron_affinity_eV": 2.9}, "fit": "3 cells of TlF(001) on 4 of PbF₂(110), with [100] along [001], in 98.2 Å² and 204 atoms; the film is strained by +3.8% and −2.5% in the plane and −0.4% along its normal", "values": {"valence_offset_eV": 0.63, "conduction_offset_eV": -1.26, "work_of_separation_J_per_m2": 0.33, "shortest_distance_across_A": 2.69, "interface_dipole_eV": -0.2, "alignment": "straddling (type I), with the lower conduction edge in TlF and the higher valence edge in TlF"}, "standard_errors": {}, "definitions": {"valence_offset_eV": "The film's valence edge less the substrate's.", "conduction_offset_eV": "The film's conduction edge less the substrate's.", "work_of_separation_J_per_m2": "The energy to part the interface into two relaxed slabs, with the film still strained.", "shortest_distance_across_A": "The shortest distance between an atom of the substrate and one of the film.", "interface_dipole_eV": "How far joining raises the film's levels against the substrate's, from where a common vacuum level puts them."}, "search": ["the learned potential PET-MAD, with D3's dispersion, relaxed 32 placings, and has a work of separation of 0.31 J/m² for this one", "PbF₂ ends, before relaxing and in one cell of its face, in PbF₂, PbF₂ at 2.1 Å", "TlF ends, before relaxing and in one cell of its face, in Tl₂F₂, Tl₂F₂ at 2.5 Å"], "other_endings": [], "bonding": "shortest distance across 2.69 Å (Tl–F, the film's atom first); contacts within 1.17 times their covalent radii and 0.7 Å of both atoms' shortest: Tl–Pb 2.0 per nm² at 3.38–3.39 Å", "structure": {"cell_A": [[0.0, 5.894, 0.0], [-16.67, 0.0, 0.0], [0.0, 0.0, 50.4]], "symbols": "Pb F F Pb F F Pb F F Pb F F Pb F F Pb F F Pb F F Pb F F Pb F F Pb F F Pb F F Pb F F Pb F F Pb F F Pb F F Pb F F Pb F F Pb F F Pb F F Pb F F Pb F F Pb F F Pb F F Pb F F Pb F F Pb F F Pb F F Pb F F Pb F F Pb F F Pb F F Pb F F Pb F F Pb F F Pb F F Pb F F Tl Tl F F Tl Tl F F Tl Tl F F Tl Tl F F Tl Tl F F Tl Tl F F Tl Tl F F Tl Tl F F Tl Tl F F Tl Tl F F Tl Tl F F Tl Tl F F Tl Tl F F Tl Tl F F Tl Tl F F Tl Tl F F Tl Tl F F Tl Tl F F Tl Tl F F Tl Tl F F Tl Tl F F Tl Tl F F Tl Tl F F Tl Tl F F", "substrate_atoms": 108, "positions_from_the_learned_potential_A": [[-12.52, 5.89, 6.72], [-10.42, 1.39, 6.78], [-10.42, 4.5, 6.76], [-10.42, 2.95, 8.6], [-12.51, 4.49, 8.62], [-8.34, 1.4, 8.62], [-12.51, 5.89, 10.85], [-10.42, 1.46, 10.84], [-10.42, 4.43, 10.83], [-10.42, 2.95, 12.9], [-12.5, 4.42, 12.9], [-12.5, 1.47, 12.9], [-12.5, 0.0, 14.99], [-10.42, 1.47, 14.99], [-10.42, 4.42, 14.99], [-10.42, 2.95, 17.07], [-12.5, 4.42, 17.07], [-12.5, 1.47, 17.07], [-12.51, 5.89, 19.12], [-10.42, 1.46, 19.17], [-10.41, 4.44, 19.14], [-10.42, 2.87, 21.32], [-12.5, 4.43, 21.31], [-12.51, 1.44, 21.27], [-12.5, 5.82, 23.24], [-10.41, 1.29, 23.1], [-10.44, 4.37, 23.36], [-8.35, 5.89, 6.72], [-6.25, 1.39, 6.78], [-6.25, 4.5, 6.76], [-6.25, 2.95, 8.6], [-8.34, 4.49, 8.62], [-4.17, 1.4, 8.62], [-8.34, 5.89, 10.85], [-6.25, 1.46, 10.84], [-6.25, 4.43, 10.83], [-6.25, 2.95, 12.9], [-8.34, 4.42, 12.9], [-8.34, 1.47, 12.9], [-8.34, 0.0, 14.99], [-6.25, 1.47, 14.99], [-6.25, 4.42, 14.99], [-6.25, 2.95, 17.07], [-8.34, 4.42, 17.07], [-8.34, 1.47, 17.07], [-8.34, 5.88, 19.12], [-6.25, 1.46, 19.16], [-6.26, 4.43, 19.15], [-6.25, 2.94, 21.34], [-8.33, 4.46, 21.35], [-8.32, 1.4, 21.3], [-8.34, 5.84, 23.24], [-6.3, 1.39, 23.23], [-6.2, 4.45, 23.29], [-4.19, 5.89, 6.72], [-2.08, 1.39, 6.78], [-2.08, 4.5, 6.76], [-2.09, 2.95, 8.6], [-4.17, 4.49, 8.62], [-0.0, 1.4, 8.62], [-4.17, 5.89, 10.85], [-2.08, 1.46, 10.84], [-2.08, 4.43, 10.83], [-2.08, 2.95, 12.9], [-4.17, 4.42, 12.9], [-4.17, 1.47, 12.9], [-4.17, 0.0, 14.99], [-2.08, 1.47, 14.99], [-2.08, 4.42, 14.99], [-2.08, 2.95, 17.07], [-4.17, 4.42, 17.07], [-4.17, 1.47, 17.07], [-4.17, 0.0, 19.12], [-2.08, 1.45, 19.13], [-2.08, 4.43, 19.16], [-2.09, 3.02, 21.33], [-4.18, 4.45, 21.26], [-4.17, 1.47, 21.3], [-4.17, 0.07, 23.24], [-2.11, 1.51, 23.35], [-2.07, 4.59, 23.1], [-0.02, 5.89, 6.72], [-14.58, 1.39, 6.78], [-14.59, 4.5, 6.76], [-14.59, 2.95, 8.6], [-0.0, 4.49, 8.62], [-12.5, 1.4, 8.62], [-0.0, 5.89, 10.85], [-14.59, 1.46, 10.84], [-14.58, 4.43, 10.83], [-14.59, 2.95, 12.9], [0.0, 4.42, 12.9], [0.0, 1.47, 12.9], [0.0, 0.0, 14.99], [-14.59, 1.47, 14.99], [-14.59, 4.42, 14.99], [-14.59, 2.95, 17.07], [0.0, 4.42, 17.07], [0.0, 1.47, 17.07], [-0.0, 0.01, 19.12], [-14.6, 1.46, 19.15], [-14.58, 4.43, 19.15], [-14.58, 2.95, 21.34], [-16.65, 4.49, 21.3], [-16.66, 1.44, 21.34], [-16.66, 0.05, 23.24], [-14.55, 1.43, 23.28], [-14.62, 4.5, 23.23], [-4.96, 1.39, 43.68], [-2.17, 4.32, 43.68], [-2.57, 0.79, 43.56], [-5.34, 4.91, 43.56], [-4.89, 4.25, 41.13], [-7.67, 1.44, 41.13], [-7.37, 4.88, 41.19], [-4.6, 0.81, 41.19], [-5.06, 1.46, 38.6], [-2.28, 4.23, 38.59], [-2.63, 0.74, 38.6], [-5.41, 4.96, 38.59], [-4.95, 4.24, 36.08], [-7.72, 1.46, 36.09], [-7.37, 4.96, 36.08], [-4.59, 0.74, 36.08], [-5.06, 1.46, 33.57], [-2.28, 4.23, 33.57], [-2.63, 0.74, 33.58], [-5.41, 4.96, 33.57], [-4.95, 4.24, 31.06], [-7.72, 1.46, 31.07], [-7.37, 4.96, 31.06], [-4.59, 0.74, 31.06], [-5.04, 1.35, 28.46], [-2.34, 4.28, 28.46], [-2.64, 0.78, 28.6], [-5.42, 4.84, 28.48], [-5.18, 4.09, 25.94], [-7.73, 1.52, 26.17], [-7.43, 5.0, 26.06], [-4.49, 0.62, 25.88], [-10.51, 1.39, 43.68], [-7.73, 4.32, 43.68], [-8.12, 0.79, 43.56], [-10.89, 4.91, 43.56], [-10.44, 4.25, 41.13], [-13.22, 1.44, 41.13], [-12.93, 4.88, 41.19], [-10.16, 0.81, 41.19], [-10.61, 1.46, 38.6], [-7.83, 4.23, 38.59], [-8.19, 0.74, 38.6], [-10.97, 4.96, 38.59], [-10.5, 4.24, 36.08], [-13.28, 1.46, 36.09], [-12.92, 4.96, 36.08], [-10.15, 0.74, 36.08], [-10.61, 1.46, 33.57], [-7.83, 4.23, 33.57], [-8.19, 0.74, 33.58], [-10.97, 4.96, 33.57], [-10.5, 4.24, 31.06], [-13.28, 1.46, 31.07], [-12.92, 4.96, 31.06], [-10.15, 0.74, 31.06], [-10.68, 1.42, 28.46], [-7.9, 4.27, 28.55], [-8.16, 0.81, 28.57], [-10.96, 4.92, 28.6], [-10.48, 4.13, 26.0], [-13.51, 1.62, 25.99], [-12.81, 5.12, 25.9], [-9.99, 0.62, 26.14], [-16.07, 1.39, 43.68], [-13.28, 4.32, 43.68], [-13.68, 0.79, 43.56], [-16.45, 4.91, 43.56], [-16.0, 4.25, 41.13], [-2.11, 1.44, 41.13], [-1.81, 4.88, 41.19], [-15.71, 0.81, 41.19], [-16.17, 1.46, 38.6], [-13.39, 4.23, 38.59], [-13.74, 0.74, 38.6], [-16.53, 4.96, 38.59], [-16.06, 4.24, 36.08], [-2.17, 1.46, 36.09], [-1.81, 4.96, 36.08], [-15.71, 0.74, 36.08], [-16.17, 1.46, 33.57], [-13.39, 4.23, 33.57], [-13.74, 0.74, 33.58], [-16.53, 4.96, 33.57], [-16.06, 4.24, 31.06], [-2.17, 1.46, 31.07], [-1.81, 4.96, 31.06], [-15.71, 0.74, 31.06], [-16.26, 1.4, 28.55], [-13.37, 4.34, 28.45], [-13.77, 0.86, 28.49], [-16.49, 4.87, 28.55], [-16.08, 4.19, 26.13], [-2.15, 1.58, 26.03], [-1.66, 5.09, 26.16], [-15.77, 0.71, 26.03]], "relaxed_positions_A": [[-12.52, 5.89, 6.72], [-10.42, 1.39, 6.78], [-10.42, 4.5, 6.76], [-10.42, 2.95, 8.6], [-12.51, 4.49, 8.62], [-8.34, 1.4, 8.62], [-12.51, 5.89, 10.85], [-10.42, 1.46, 10.84], [-10.42, 4.43, 10.83], [-10.42, 2.95, 12.9], [-12.5, 4.42, 12.9], [-12.5, 1.47, 12.9], [-12.5, 0.0, 14.99], [-10.42, 1.47, 14.99], [-10.42, 4.42, 14.99], [-10.42, 2.95, 17.07], [-12.5, 4.42, 17.07], [-12.5, 1.47, 17.07], [-12.51, 5.88, 19.11], [-10.42, 1.46, 19.14], [-10.41, 4.44, 19.1], [-10.41, 2.87, 21.29], [-12.48, 4.43, 21.29], [-12.5, 1.44, 21.25], [-12.49, 5.82, 23.21], [-10.4, 1.28, 23.05], [-10.44, 4.38, 23.28], [-8.35, 5.89, 6.72], [-6.25, 1.39, 6.78], [-6.25, 4.5, 6.76], [-6.25, 2.95, 8.6], [-8.34, 4.49, 8.62], [-4.17, 1.4, 8.62], [-8.34, 5.89, 10.85], [-6.25, 1.46, 10.84], [-6.25, 4.43, 10.83], [-6.25, 2.95, 12.9], [-8.34, 4.42, 12.9], [-8.34, 1.47, 12.9], [-8.34, 0.0, 14.99], [-6.25, 1.47, 14.99], [-6.25, 4.42, 14.99], [-6.25, 2.95, 17.07], [-8.34, 4.42, 17.07], [-8.34, 1.47, 17.07], [-8.32, 5.89, 19.11], [-6.25, 1.46, 19.12], [-6.26, 4.43, 19.11], [-6.24, 2.94, 21.32], [-8.33, 4.46, 21.31], [-8.3, 1.39, 21.28], [-8.32, 5.83, 23.2], [-6.27, 1.39, 23.18], [-6.21, 4.43, 23.23], [-4.19, 5.89, 6.72], [-2.08, 1.39, 6.78], [-2.08, 4.5, 6.76], [-2.09, 2.95, 8.6], [-4.17, 4.49, 8.62], [-0.0, 1.4, 8.62], [-4.17, 5.89, 10.85], [-2.08, 1.46, 10.84], [-2.08, 4.43, 10.83], [-2.08, 2.95, 12.9], [-4.17, 4.42, 12.9], [-4.17, 1.47, 12.9], [-4.17, 0.0, 14.99], [-2.08, 1.47, 14.99], [-2.08, 4.42, 14.99], [-2.08, 2.95, 17.07], [-4.17, 4.42, 17.07], [-4.17, 1.47, 17.07], [-4.17, 0.0, 19.11], [-2.08, 1.45, 19.1], [-2.07, 4.43, 19.14], [-2.08, 3.02, 21.31], [-4.18, 4.44, 21.25], [-4.15, 1.46, 21.28], [-4.17, 0.07, 23.2], [-2.11, 1.51, 23.28], [-2.07, 4.6, 23.06], [-0.02, 5.89, 6.72], [-14.58, 1.39, 6.78], [-14.59, 4.5, 6.76], [-14.59, 2.95, 8.6], [-0.0, 4.49, 8.62], [-12.5, 1.4, 8.62], [-0.0, 5.89, 10.85], [-14.59, 1.46, 10.84], [-14.58, 4.43, 10.83], [-14.59, 2.95, 12.9], [0.0, 4.42, 12.9], [0.0, 1.47, 12.9], [0.0, 0.0, 14.99], [-14.59, 1.47, 14.99], [-14.59, 4.42, 14.99], [-14.59, 2.95, 17.07], [0.0, 4.42, 17.07], [0.0, 1.47, 17.07], [0.01, 0.01, 19.12], [-14.59, 1.47, 19.12], [-14.58, 4.43, 19.12], [-14.57, 2.95, 21.33], [-16.63, 4.49, 21.29], [-16.66, 1.44, 21.32], [-16.64, 0.06, 23.21], [-14.56, 1.45, 23.23], [-14.61, 4.51, 23.18], [-4.94, 1.4, 43.56], [-2.15, 4.32, 43.56], [-2.55, 0.8, 43.44], [-5.32, 4.92, 43.44], [-4.87, 4.26, 41.02], [-7.65, 1.45, 41.02], [-7.35, 4.89, 41.07], [-4.58, 0.82, 41.07], [-5.04, 1.47, 38.48], [-2.26, 4.24, 38.48], [-2.61, 0.75, 38.48], [-5.39, 4.97, 38.48], [-4.93, 4.24, 35.97], [-7.7, 1.47, 35.97], [-7.35, 4.97, 35.97], [-4.57, 0.75, 35.97], [-5.04, 1.47, 33.46], [-2.26, 4.24, 33.46], [-2.61, 0.75, 33.46], [-5.39, 4.97, 33.46], [-4.93, 4.24, 30.95], [-7.7, 1.47, 30.95], [-7.35, 4.97, 30.94], [-4.57, 0.75, 30.94], [-5.06, 1.4, 28.4], [-2.35, 4.27, 28.38], [-2.69, 0.76, 28.49], [-5.47, 4.9, 28.39], [-5.16, 4.1, 25.9], [-7.73, 1.55, 26.12], [-7.39, 5.05, 25.97], [-4.47, 0.62, 25.84], [-10.49, 1.4, 43.56], [-7.71, 4.32, 43.56], [-8.1, 0.8, 43.44], [-10.87, 4.92, 43.44], [-10.42, 4.26, 41.02], [-13.2, 1.45, 41.02], [-12.91, 4.89, 41.07], [-10.14, 0.82, 41.07], [-10.59, 1.47, 38.48], [-7.81, 4.24, 38.48], [-8.17, 0.75, 38.48], [-10.95, 4.97, 38.48], [-10.48, 4.24, 35.97], [-13.26, 1.47, 35.97], [-12.9, 4.97, 35.97], [-10.13, 0.75, 35.97], [-10.59, 1.47, 33.46], [-7.81, 4.24, 33.46], [-8.17, 0.75, 33.46], [-10.95, 4.97, 33.46], [-10.48, 4.24, 30.95], [-13.26, 1.47, 30.95], [-12.9, 4.97, 30.94], [-10.13, 0.75, 30.94], [-10.68, 1.45, 28.38], [-7.9, 4.27, 28.46], [-8.23, 0.78, 28.48], [-11.02, 4.96, 28.48], [-10.47, 4.17, 25.96], [-13.49, 1.63, 25.95], [-12.79, 5.13, 25.84], [-9.98, 0.64, 26.04], [-16.05, 1.4, 43.56], [-13.26, 4.32, 43.56], [-13.66, 0.8, 43.44], [-16.43, 4.92, 43.44], [-15.98, 4.26, 41.02], [-2.09, 1.45, 41.02], [-1.79, 4.89, 41.07], [-15.69, 0.82, 41.07], [-16.15, 1.47, 38.48], [-13.37, 4.24, 38.48], [-13.72, 0.75, 38.48], [-16.5, 4.97, 38.48], [-16.04, 4.24, 35.97], [-2.15, 1.47, 35.97], [-1.79, 4.97, 35.97], [-15.69, 0.75, 35.97], [-16.15, 1.47, 33.46], [-13.37, 4.24, 33.46], [-13.72, 0.75, 33.46], [-16.5, 4.97, 33.46], [-16.04, 4.24, 30.95], [-2.15, 1.47, 30.95], [-1.79, 4.97, 30.94], [-15.69, 0.75, 30.94], [-16.25, 1.44, 28.47], [-13.39, 4.32, 28.39], [-13.83, 0.81, 28.4], [-16.55, 4.92, 28.47], [-16.07, 4.18, 26.08], [-2.14, 1.56, 25.99], [-1.65, 5.1, 26.06], [-15.72, 0.69, 25.96]], "largest_force_eV_per_A": 0.093}, "notes_on_the_results": {"warnings": ["The comparison with measurements had no search of the whole zone, and took every spin–orbit shift from r²SCAN, so it doesn't test how the edges of PbF₂ and TlF are found here."]}, "run_times": ["structure search with the learned potential PET-MAD and D3 (204 atoms): 648 s on 16 vCPUs (AMD EPYC).", "r²SCAN+rVV10 potentials and edges of a bulk crystal in our DFT code, 2 runs (3 to 8 atoms): 4 to 5 s each on 16 vCPUs (AMD EPYC).", "HSE06 band edges of a bulk crystal in our DFT code, 2 runs (3 to 8 atoms): 6 to 8 s each on 16 vCPUs (AMD EPYC).", "r²SCAN+rVV10 relaxation of a slab in our DFT code, 3 runs (96 to 204 atoms): 108 to 1,662 s each on 16 vCPUs (Intel Xeon).", "r²SCAN+rVV10 single point of a slab in our DFT code, 3 runs (96 to 204 atoms): 70 to 460 s each on 16 vCPUs (Intel Xeon).", "HSE06 band edges of PbF₂, at listed points and over the zone, in our DFT code (3 atoms): 8 s on 16 vCPUs (AMD EPYC).", "HSE06 band edges of PbF₂ over the zone, without and with spin–orbit coupling, each started from r²SCAN, in our DFT code (3 atoms): 28 s on 16 vCPUs (Intel Xeon).", "HSE06 band edges of TlF, at listed points and over the zone, in our DFT code (8 atoms): 10 s on 16 vCPUs (AMD EPYC).", "HSE06 band edges of TlF over the zone, without and with spin–orbit coupling, each started from r²SCAN, in our DFT code (8 atoms): 56 s on 16 vCPUs (Intel Xeon)."]}